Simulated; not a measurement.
{"series": "added HX (3.7 per nm², or 1/3 for each (1×1) cell of the unreconstructed face), on hydroxylated wurtzite ZnO(0001), with 5.6 bridging OH per nm²", "what_changes": "the halogen X", "about": "These values are gathered from the members' own records, and the series may have further members that aren't given here. A pair of members is compared in the methods that have both. The methods disagree on it if two put it in opposite orders, each by more than any stated margin, and it's otherwise too close to tell if one is within that margin. Signs are counted likewise. A percentage is null where the mean size is within the margin. Agreement between methods doesn't show that they're right.", "quantities": [{"quantity": "the mean energy of HX(g) → HX(surface, split or whole), in eV", "methods_and_checks": ["r²SCAN+rVV10, on the lowest structures that a search on learned potentials and DFT's relaxations found. A mean or a change counts from the starting surface. RPBE, rev-vdW-DF2 and HSE06 are single points on the r²SCAN+rVV10 structures and lattice, and of those only rev-vdW-DF2 has dispersion. The cell keeps the untreated lattice, so a modified layer can be strained. Energies have no zero-point, thermal or spin–orbit terms, and none is a barrier. These values haven't been checked against measurements."], "members": [{"member": "F", "note": "Back bonds broken in the cell: 10 (10 of them to the starting surface's bridging OH, NHₓ or F). Added atoms that lie beneath a neighbour, other than H on N, O or a halogen: 0. Still whole: 0 of the 4 HF. Formed, and still on the surface: 4 H₂O (4 bonded to an atom of the surface).", "r²SCAN+rVV10": -1.71, "RPBE": -1.21, "rev-vdW-DF2": -1.55, "HSE06": -1.52}, {"member": "Cl", "note": "Back bonds broken in the cell: 11 (11 of them to the starting surface's bridging OH, NHₓ or F). Added atoms that lie beneath a neighbour, other than H on N, O or a halogen: 0. Still whole: 0 of the 4 HCl. Formed, and still on the surface: 4 H₂O (4 bonded to an atom of the surface).", "r²SCAN+rVV10": -2.21, "RPBE": -1.56, "rev-vdW-DF2": -2.03, "HSE06": -1.97}], "agreement": {"margin": 0.03, "all methods": {"on_each_member's_sign": {"agree": 2, "disagree": 0}, "on_each_pair's_order": {"agree": 1, "disagree": 0}}, "RPBE against r²SCAN+rVV10": {"on_each_member's_sign": {"agree": 2, "disagree": 0}, "on_each_pair's_order": {"agree": 1, "disagree": 0}, "mean_difference": 0.575, "mean_absolute_difference_as_percent_of_the_mean_size": 29.3, "mean_absolute_difference_in_changes_between_members_as_percent_of_their_mean_size": 30.0}, "rev-vdW-DF2 against r²SCAN+rVV10": {"on_each_member's_sign": {"agree": 2, "disagree": 0}, "on_each_pair's_order": {"agree": 1, "disagree": 0}, "mean_difference": 0.17, "mean_absolute_difference_as_percent_of_the_mean_size": 8.7, "mean_absolute_difference_in_changes_between_members_as_percent_of_their_mean_size": 4.0}, "HSE06 against r²SCAN+rVV10": {"on_each_member's_sign": {"agree": 2, "disagree": 0}, "on_each_pair's_order": {"agree": 1, "disagree": 0}, "mean_difference": 0.215, "mean_absolute_difference_as_percent_of_the_mean_size": 11.0, "mean_absolute_difference_in_changes_between_members_as_percent_of_their_mean_size": 10.0}}}, {"quantity": "the rise of the vacuum level over the slab's inside, in eV", "methods_and_checks": ["r²SCAN+rVV10, on the lowest structures that a search on learned potentials and DFT's relaxations found. A mean or a change counts from the starting surface. RPBE, rev-vdW-DF2 and HSE06 are single points on the r²SCAN+rVV10 structures and lattice, and of those only rev-vdW-DF2 has dispersion. The cell keeps the untreated lattice, so a modified layer can be strained. Energies have no zero-point, thermal or spin–orbit terms, and none is a barrier. These values haven't been checked against measurements. A rebuilt layer's shift of levels depends on the structure that its search ended in, which all the methods share. In 76 such layers a second search moved it by a mean 22% (0.24 eV) in r²SCAN+rVV10, and by up to 2 eV, with a change of sign. It moved 78 plain overlayers' shifts by a mean 4%, and seven of those by 0.05 to 0.5 eV."], "members": [{"member": "F", "r²SCAN+rVV10": 2.36, "RPBE": 2.25, "rev-vdW-DF2": 2.24, "HSE06": 2.52}, {"member": "Cl", "r²SCAN+rVV10": 2.34, "RPBE": 2.24, "rev-vdW-DF2": 2.19, "HSE06": 2.51}], "agreement": {"margin": 0.03, "all methods": {"on_each_member's_sign": {"agree": 2, "disagree": 0}, "on_each_pair's_order": {"agree": 0, "disagree": 0, "too_close_to_tell": 1}}, "RPBE against r²SCAN+rVV10": {"on_each_member's_sign": {"agree": 2, "disagree": 0}, "on_each_pair's_order": {"agree": 0, "disagree": 0, "too_close_to_tell": 1}, "mean_difference": -0.105, "mean_absolute_difference_as_percent_of_the_mean_size": 4.5, "mean_absolute_difference_in_changes_between_members_as_percent_of_their_mean_size": null}, "rev-vdW-DF2 against r²SCAN+rVV10": {"on_each_member's_sign": {"agree": 2, "disagree": 0}, "on_each_pair's_order": {"agree": 0, "disagree": 0, "too_close_to_tell": 1}, "mean_difference": -0.135, "mean_absolute_difference_as_percent_of_the_mean_size": 5.7, "mean_absolute_difference_in_changes_between_members_as_percent_of_their_mean_size": null}, "HSE06 against r²SCAN+rVV10": {"on_each_member's_sign": {"agree": 2, "disagree": 0}, "on_each_pair's_order": {"agree": 0, "disagree": 0, "too_close_to_tell": 1}, "mean_difference": 0.165, "mean_absolute_difference_as_percent_of_the_mean_size": 7.0, "mean_absolute_difference_in_changes_between_members_as_percent_of_their_mean_size": null}}}, {"quantity": "the energy to take off ZnX₂(g), in eV", "methods_and_checks": ["r²SCAN+rVV10. Each value is one local removal from the lowest structure that a search found, with ligands from within 5 Å. What stays behind was only relaxed, so a value is an upper bound, and can jump by several eV between members with the atom that was within reach and how well its hole heals. All the methods share those structures, so their agreement doesn't make such a jump a trend in etching. None has been checked against a measurement. RPBE, rev-vdW-DF2 and HSE06 are single points on the r²SCAN+rVV10 structures and lattice, and of those only rev-vdW-DF2 has dispersion. The cell keeps the untreated lattice, so a modified layer can be strained. Energies have no zero-point, thermal or spin–orbit terms, and none is a barrier."], "members": [{"member": "F", "note": "Bonds cut: 4 Zn–O and 3 Zn–F. It had 1 of its 2 ligands, and took 1 from other atoms.", "r²SCAN+rVV10": 4.67, "RPBE": 2.89, "rev-vdW-DF2": 3.98, "HSE06": 3.88}, {"member": "Cl", "note": "Bonds cut: 3 Zn–O and 3 Zn–Cl. It had 2 of its 2 ligands already.", "r²SCAN+rVV10": 4.37, "RPBE": 2.24, "rev-vdW-DF2": 3.75, "HSE06": 3.26}], "agreement": {"margin": 0.03, "all methods": {"on_each_member's_sign": {"agree": 2, "disagree": 0}, "on_each_pair's_order": {"agree": 1, "disagree": 0}}, "RPBE against r²SCAN+rVV10": {"on_each_member's_sign": {"agree": 2, "disagree": 0}, "on_each_pair's_order": {"agree": 1, "disagree": 0}, "mean_difference": -1.95, "mean_absolute_difference_as_percent_of_the_mean_size": 43.3, "mean_absolute_difference_in_changes_between_members_as_percent_of_their_mean_size": 116.7}, "rev-vdW-DF2 against r²SCAN+rVV10": {"on_each_member's_sign": {"agree": 2, "disagree": 0}, "on_each_pair's_order": {"agree": 1, "disagree": 0}, "mean_difference": -0.655, "mean_absolute_difference_as_percent_of_the_mean_size": 14.5, "mean_absolute_difference_in_changes_between_members_as_percent_of_their_mean_size": 23.3}, "HSE06 against r²SCAN+rVV10": {"on_each_member's_sign": {"agree": 2, "disagree": 0}, "on_each_pair's_order": {"agree": 1, "disagree": 0}, "mean_difference": -0.95, "mean_absolute_difference_as_percent_of_the_mean_size": 21.0, "mean_absolute_difference_in_changes_between_members_as_percent_of_their_mean_size": 106.7}}}, {"quantity": "the energy to take off H₂O(g), in eV", "methods_and_checks": ["r²SCAN+rVV10. Each value is one local removal from the lowest structure that a search found, with ligands from within 5 Å. What stays behind was only relaxed, so a value is an upper bound, and can jump by several eV between members with the atom that was within reach and how well its hole heals. All the methods share those structures, so their agreement doesn't make such a jump a trend in etching. None has been checked against a measurement. RPBE, rev-vdW-DF2 and HSE06 are single points on the r²SCAN+rVV10 structures and lattice, and of those only rev-vdW-DF2 has dispersion. The cell keeps the untreated lattice, so a modified layer can be strained. Energies have no zero-point, thermal or spin–orbit terms, and none is a barrier."], "members": [{"member": "F", "note": "Bonds cut: 1 Zn–O. It had 2 of its 2 ligands already.", "r²SCAN+rVV10": 1.46, "RPBE": 0.77, "rev-vdW-DF2": 1.29, "HSE06": 1.16}, {"member": "Cl", "note": "Bonds cut: 1 Zn–O and 1 O–H. It had 1 of its 2 ligands, and took 1 from other atoms.", "r²SCAN+rVV10": 1.32, "RPBE": 0.77, "rev-vdW-DF2": 1.24, "HSE06": 1.06}], "agreement": {"margin": 0.03, "all methods": {"on_each_member's_sign": {"agree": 2, "disagree": 0}, "on_each_pair's_order": {"agree": 0, "disagree": 0, "too_close_to_tell": 1}}, "RPBE against r²SCAN+rVV10": {"on_each_member's_sign": {"agree": 2, "disagree": 0}, "on_each_pair's_order": {"agree": 0, "disagree": 0, "too_close_to_tell": 1}, "mean_difference": -0.62, "mean_absolute_difference_as_percent_of_the_mean_size": 44.6, "mean_absolute_difference_in_changes_between_members_as_percent_of_their_mean_size": 100.0}, "rev-vdW-DF2 against r²SCAN+rVV10": {"on_each_member's_sign": {"agree": 2, "disagree": 0}, "on_each_pair's_order": {"agree": 1, "disagree": 0}, "mean_difference": -0.125, "mean_absolute_difference_as_percent_of_the_mean_size": 9.0, "mean_absolute_difference_in_changes_between_members_as_percent_of_their_mean_size": 64.3}, "HSE06 against r²SCAN+rVV10": {"on_each_member's_sign": {"agree": 2, "disagree": 0}, "on_each_pair's_order": {"agree": 1, "disagree": 0}, "mean_difference": -0.28, "mean_absolute_difference_as_percent_of_the_mean_size": 20.1, "mean_absolute_difference_in_changes_between_members_as_percent_of_their_mean_size": 28.6}}}]}